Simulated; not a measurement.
{"series": "Adsorption of ZrCl4 on fluorinated SiO₂", "what_changes": "its form and face", "about": "These values are gathered from the members' own records, and the series may have further members that aren't given here. A pair of members is compared in the methods that have both. The methods disagree on it if two put it in opposite orders, each by more than any stated margin, and it's otherwise too close to tell if one is within that margin. Signs are counted likewise. A percentage is null where the mean size is within the margin. Agreement between methods doesn't show that they're right.", "quantities": [{"quantity": "adsorption energy, in eV", "methods_and_checks": ["Plane-wave PAW DFT, with one adsorbate in a periodic slab's cell. A learned potential proposed the poses, r²SCAN+rVV10 relaxed the best, and the other functionals took its lowest structure, which they relaxed again on metals and left as it was elsewhere, so another form may be lower in them. Each value is for the lowest structure found in which the adsorbate stays whole, counted from the clean slab and the free adsorbate, and is negative for binding. A member that reacted in every start, or in effect in its lowest structure, is missing. Reactions weren't searched for and no barrier was calculated, so a member with no remark on a lower product may be only metastable too. Members can also differ in their cell, as each one's coverage shows, and unlike surfaces in their slab's thickness and in how fully they're ended."], "members": [{"member": "α-quartz SiO₂(0001) with 9.7 F per nm²", "note": "0.7 per nm²; Zr bonded to the surface's F at 2.50 Å; its class is unchecked against measurements", "r²SCAN+rVV10": -0.49, "rev-vdW-DF2": -0.34, "RPBE-D3": -0.3, "HSE06-D3": -0.51, "ωB97M-V": -0.49}, {"member": "α-cristobalite SiO₂(101) with 4.9 F per nm²", "note": "0.6 per nm²; Zr bonded to the surface's F at 2.58 Å; its class is unchecked against measurements", "r²SCAN+rVV10": -0.48, "rev-vdW-DF2": -0.34, "RPBE-D3": -0.32, "HSE06-D3": -0.53, "ωB97M-V": -0.49}, {"member": "amorphous SiO₂ with 4.1 F per nm²", "note": "0.7 per nm²; Zr bonded to the surface's F at 2.67 Å, reaching below the outermost atoms; counted from a metastable form of the clean slab; its class is unchecked against measurements", "r²SCAN+rVV10": -0.64, "rev-vdW-DF2": -0.47, "RPBE-D3": -0.45, "HSE06-D3": -0.77, "ωB97M-V": -0.68}], "agreement": {"margin": 0.05, "all methods": {"on_each_member's_sign": {"agree": 3, "disagree": 0}, "on_each_pair's_order": {"agree": 2, "disagree": 0, "too_close_to_tell": 1}}, "rev-vdW-DF2 against r²SCAN+rVV10": {"on_each_member's_sign": {"agree": 3, "disagree": 0}, "on_each_pair's_order": {"agree": 2, "disagree": 0, "too_close_to_tell": 1}, "mean_difference": 0.153, "mean_absolute_difference_as_percent_of_the_mean_size": 28.6, "mean_absolute_difference_in_changes_between_members_as_percent_of_their_mean_size": 18.8}, "RPBE-D3 against r²SCAN+rVV10": {"on_each_member's_sign": {"agree": 3, "disagree": 0}, "on_each_pair's_order": {"agree": 2, "disagree": 0, "too_close_to_tell": 1}, "mean_difference": 0.18, "mean_absolute_difference_as_percent_of_the_mean_size": 33.5, "mean_absolute_difference_in_changes_between_members_as_percent_of_their_mean_size": 18.8}, "HSE06-D3 against r²SCAN+rVV10": {"on_each_member's_sign": {"agree": 3, "disagree": 0}, "on_each_pair's_order": {"agree": 2, "disagree": 0, "too_close_to_tell": 1}, "mean_difference": -0.0667, "mean_absolute_difference_as_percent_of_the_mean_size": 12.4, "mean_absolute_difference_in_changes_between_members_as_percent_of_their_mean_size": 68.7}, "ωB97M-V against r²SCAN+rVV10": {"on_each_member's_sign": {"agree": 3, "disagree": 0}, "on_each_pair's_order": {"agree": 2, "disagree": 0, "too_close_to_tell": 1}, "mean_difference": -0.0167, "mean_absolute_difference_as_percent_of_the_mean_size": 3.1, "mean_absolute_difference_in_changes_between_members_as_percent_of_their_mean_size": 25.0}}}]}